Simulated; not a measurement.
{"formula": "Ca3NiIn3Si2", "space_group": "P-62m", "property": "orbital make-up of the electronic states", "method": {"name": "r²SCAN, with Löwdin's projections of the states", "program": "our DFT code", "known_error": "In our tests on 61 crystals, our DFT code and VASP agreed within 0.05 eV on a centre and 1 point on a share nine times in ten, but another choice of orbitals often changes a share by 10 to 60% of itself, and typically moves a centre by 0.1 eV, or by 0.3 for an early metal's d and 0.7 for a metal's p."}, "notes": ["Our DFT code projects the states on free atoms' orbitals, made orthogonal by Löwdin's method, and our own script averages over energy, so counts and shares are approximate.", "A shell's centre is the mean energy of the middle 80% of its filled states, over all its element's atoms, and its marks are the means around their 10% and 90% points. Its count includes its share of the bonds, so a formally empty shell has one too.", "Energies are from the Fermi level, and states are counted down to −12 eV, or −17 for In 5s, In 5p and Si 3p. A shell may have gaps between its marks, so its centre is a mean and needn't be a level. Weight in a distant band can pull a mark far out, and the centre too.", "Densities of states are of both spins, and are converged to about 5%, except beside narrow peaks and in dips. Those at the Fermi level are averaged over about 0.1 eV, so beside a steep edge they take in its tail.", "The rest of the states lies in shells that aren't named, such as most elements' outer s, or in no orbital, as between the atoms. Most metals' empty p shells aren't projected on, so their neighbours' counts and shares take in part of that weight.", "The empty d shell of Ca is projected on for the shares, and not for the counts.", "The d shell of Ca is wide enough to take in part of the neighbours' states, so its weight at the Fermi level can be too high.", "These states are calculated without spin–orbit coupling, which would split In 5p."], "values": {"filled_shells": {"Ni 3d": {"electrons_per_atom": 9.0, "centre_eV": -1.34, "lower_mark_eV": -2.0, "upper_mark_eV": -0.8}, "In 5s": {"electrons_per_atom": 1.2, "centre_eV": -5.71, "lower_mark_eV": -8.6, "upper_mark_eV": -1.8}, "In 5p": {"electrons_per_atom": 2.5, "centre_eV": -2.81, "lower_mark_eV": -7.3, "upper_mark_eV": -0.4}, "Si 3p": {"electrons_per_atom": 3.6, "centre_eV": -1.98, "lower_mark_eV": -5.1, "upper_mark_eV": -0.5}}, "states_at_the_fermi_level_per_eV_per_atom": 0.27, "mean_states_per_eV_per_atom_in_ranges_from_the_fermi_level": {"−1.5 to 0 eV": 0.94, "−0.3 to 0 eV": 0.4, "0 to 0.3 eV": 0.21, "0 to 1.5 eV": 0.29}, "shares_at_the_fermi_level_percent": {"In 5p": 32, "Si 3p": 24, "Ca 3d": 24, "Ni 3d": 7, "In 5s": 6, "the rest": 7}, "states_at_the_fermi_level_per_eV_per_atom_of_its_element": {"Ca 3d": 0.19, "Ni 3d": 0.18, "In 5s": 0.046, "In 5p": 0.26, "Si 3p": 0.29}}, "structure": {"cell": {"a": 7.253, "c": 4.337}, "sites": [["Ca", "3f", 0.4132, 0, 0], ["Ni", "1a", 0, 0, 0], ["In", "3g", 0.7569, 0, 0.5], ["Si", "2d", "1/3", "2/3", 0.5]], "relaxed_in": "r²SCAN", "starting_structure": "a guess, made by putting other elements into a known structure and scaling its cell"}, "ground_state": {"method": "r²SCAN", "program": "our DFT code", "energy_above_hull_meV_per_atom": 135, "magnetic_order": "none"}, "notes_on_the_results": {"notes": ["Within 1.5 eV of the Fermi level the density of states, per eV and atom and averaged over about 0.1 eV, is highest (1.88) at −1.15 eV. It stays above half of that from −1.68 to −0.98 eV, which reaches beyond those 1.5 eV. Within 1.5 eV of the Fermi level it is lowest (0.14) at +0.35 eV."]}, "run_times": {"this_property": ["Our DFT code, r²SCAN single point with density of states, 2 runs (9 atoms, 288 k-points, 1,815-point k-mesh for the density of states): 16 to 20 s each on 16 vCPUs (AMD EPYC).", "Of these, the runs added for the analysis of the shells (methods run: r²SCAN) used 4.3 vCPU-minutes.", "Of these, the runs added for the analysis of the Fermi level (methods run: r²SCAN) used 5.3 vCPU-minutes.", "A calculation may also rest on runs that weren't added for it."]}}